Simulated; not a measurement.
{"formula": "Cs2HgS2", "space_group": "Pbam", "property": "orbital make-up of the electronic states", "method": {"name": "r²SCAN+rVV10, with Löwdin's projections of the states", "program": "our DFT code", "known_error": "In our tests on 61 crystals, our DFT code and VASP agreed within 0.05 eV on a centre and 1 point on a share nine times in ten, but another choice of orbitals often changes a share by 10 to 60% of itself, and typically moves a centre by 0.1 eV, or by 0.3 for an early metal's d and 0.7 for a metal's p."}, "notes": ["Our DFT code projects the states on free atoms' orbitals, made orthogonal by Löwdin's method, and our own script averages over energy, so counts and shares are approximate.", "A shell's centre is the mean energy of the middle 80% of its filled states, over all its element's atoms, and its marks are the means around their 10% and 90% points. Its count includes its share of the bonds, so a formally empty shell has one too.", "Energies are from the valence-band top, and states are counted down to −17 eV. A shell may have gaps between its marks, so its centre is a mean and needn't be a level. Weight in a distant band can pull a mark far out, and the centre too.", "The shares of the highest filled and the lowest empty state are means over any states that are degenerate with them. Those within 0.3 eV can differ, since a flatter band nearby can outweigh that state.", "The empty d shell of Cs isn't projected on, so the other atoms' shares take in part of that weight.", "These states are calculated without spin–orbit coupling, which would split Cs 5p and Hg 5d.", "The remaining notes are on the crystal's structure and ground state.", "The gap in r²SCAN+rVV10 is typically 20 to 30% too narrow, by our tests."], "caution": "Some of these results are doubtful; see the notes after them.", "structure": {"cell": {"a": 7.926, "b": 10.108, "c": 4.529}, "sites": [["Cs", "4g", 0.1044, 0.3325, 0], ["Hg", "2b", 0, 0, 0.5], ["S", "4h", 0.2336, 0.5925, 0.5]], "relaxed_in": "r²SCAN+rVV10", "starting_structure": "a guess, made by putting other elements into another crystal's structure, and relaxing or resizing it with learned potentials"}, "values": {"filled_shells": {"Cs 5p": {"electrons_per_atom": 6.0, "centre_eV": -7.84, "lower_mark_eV": -8.2, "upper_mark_eV": -7.3}, "Hg 5d": {"electrons_per_atom": 9.9, "centre_eV": -6.57, "lower_mark_eV": -7.2, "upper_mark_eV": -6.3}, "S 3p": {"electrons_per_atom": 5.2, "centre_eV": -1.05, "lower_mark_eV": -3.7, "upper_mark_eV": -0.2}}, "shares_within_0.3_eV_of_the_valence_band_top_percent": {"S 3p": 92, "Hg 5d": 4, "the rest": 5}, "shares_within_0.3_eV_of_the_conduction_band_bottom_percent": {"S 3p": 18, "Hg 5d": 2, "the rest": 80}, "shares_of_the_highest_filled_state_percent": {"S 3p": 94, "Hg 5d": 3, "the rest": 3}, "shares_of_the_lowest_empty_state_percent": {"S 3p": 29, "Hg 5d": 6, "the rest": 65}}, "ground_state": {"method": "r²SCAN+rVV10", "program": "our DFT code", "energy_above_hull_meV_per_atom": 0, "magnetic_order": "none"}, "notes_on_the_results": {"notes": ["The highest energy at which Cs 5p holds most of the states is −7.32 eV, and the next band begins 0.50 eV above that.", "The rest of the states lies in shells that aren't named, such as most elements' outer s, or in no orbital, as between the atoms. At the conduction-band bottom it is so large that the named shells are a poor description. Most metals' empty p shells aren't projected on, so their neighbours' counts and shares take in part of that weight."]}, "run_times": {"this_property": ["Our DFT code, r²SCAN+rVV10 single point with density of states (10 atoms, 72 k-points, 504-point k-mesh for the density of states): 38 s on 16 vCPUs (Intel Xeon)."]}}